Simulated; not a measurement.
{"formula": "Zr5CAs3", "space_group": "P6_3/mcm", "property": "Bader charges", "method": {"name": "r²SCAN, with Bader's analysis of the density", "program": "our DFT code", "known_error": "In our tests on over 100 crystals, our DFT code's and VASP's mean charges of an element differed by 0.01 e in the median, and by about 0.3 e at most, in perchlorates, where our DFT code's match a calculation with all the electrons."}, "notes": ["Sites are numbered by element in the order of the structure's list, and are given only where an element's atoms differ by 0.05 e or more.", "A Bader charge is not an oxidation state: in a salt it's usually smaller, and in an alloy it also counts how the atoms share the space.", "Our own script averages the atoms' charges, and gives any maximum of the density on a bond between two like atoms of a non-metal or metalloid to those atoms.", "Electrons between the atoms, as in an electride, count as an atom's unless the density has a maximum there."], "structure": {"cell": {"a": 7.947, "c": 5.732}, "sites": [["Zr", "4d", "1/3", "2/3", 0], ["Zr", "6g", 0.232, 0, 0.25], ["C", "2b", 0, 0, 0], ["As", "6g", 0.5974, 0, 0.25]], "relaxed_in": "r²SCAN", "starting_structure": "a guess, made by putting other elements into another crystal's structure, and relaxing or resizing it with learned potentials"}, "values": {"mean_charges_e": {"Zr": 1.41, "C": -1.96, "As": -1.7}, "charges_of_unlike_sites_e": {"Zr1": 1.15, "Zr2": 1.59}, "mean_basin_volumes_Å3": {"Zr": 14.4, "C": 13.4, "As": 23.7}}, "ground_state": {"method": "r²SCAN", "program": "our DFT code", "energy_above_hull_meV_per_atom": 56, "magnetic_order": "none"}, "run_times": {"this_property": ["Our DFT code, r²SCAN single point with Bader charges (18 atoms, 441 k-points): 12 s on 16 vCPUs (AMD EPYC)."]}}